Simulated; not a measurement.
{"series": "Adsorption of the dimethylaminosilanes on Si₀.₅Ge₀.₅(100)-(2×1), with one H on each dimer atom, beyond DFT", "what_changes": "the number of amino groups", "about": "These values are gathered from the members' own records, and the series may have further members that aren't given here. A pair of members is compared in the methods that have both. The methods disagree on it if two put it in opposite orders, each by more than any stated margin, and it's otherwise too close to tell if one is within that margin. Signs are counted likewise. A percentage is null where the mean size is within the margin. Agreement between methods doesn't show that they're right.", "quantities": [{"quantity": "adsorption energy, in eV", "methods_and_checks": ["Plane-wave PAW DFT, with one adsorbate in a periodic slab's cell. A learned potential proposed the poses, r²SCAN+rVV10 relaxed the best, and the other functionals took its lowest structure, which they relaxed again on metals and left as it was elsewhere, so another form may be lower in them. Each value is for the lowest structure found in which the adsorbate stays whole, counted from the clean slab and the free adsorbate, and is negative for binding. A member that reacted in every start, or in effect in its lowest structure, is missing. Reactions weren't searched for and no barrier was calculated, so a member with no remark on a lower product may be only metastable too. Members can also differ in their cell, as each one's coverage shows, and unlike surfaces in their slab's thickness and in how fully they're ended. The methods beyond DFT are single points on r²SCAN+rVV10's structures. The RPA takes the whole slab and PBEsol's orbitals, and rSE adds renormalised single excitations. A CCSD(T)-corrected value is RPA+rSE's on the slab, or failing that r²SCAN+rVV10's, plus CCSD(T)'s difference from it on a capped cluster."], "members": [{"member": "SiH4", "note": "0.8 per nm²; no bond to the surface; in r²SCAN+rVV10 its class is unchecked against measurements; in RPA+rSE its class is unchecked against measurements", "RPA+rSE": -0.22, "RPA": -0.17, "r²SCAN+rVV10": -0.2, "rev-vdW-DF2": -0.2, "RPBE-D3": -0.2, "HSE06-D3": -0.31, "ωB97M-V": -0.28}, {"member": "SiH3(NMe2)", "note": "0.8 per nm²; no bond to the surface; in r²SCAN+rVV10 its class is unchecked against measurements; in RPA+rSE its class is unchecked against measurements", "RPA+rSE": -0.38, "RPA": -0.28, "r²SCAN+rVV10": -0.36, "rev-vdW-DF2": -0.36, "RPBE-D3": -0.34, "HSE06-D3": -0.5, "ωB97M-V": -0.47}], "agreement": {"margin": 0.05, "all methods": {"on_each_member's_sign": {"agree": 2, "disagree": 0}, "on_each_pair's_order": {"agree": 1, "disagree": 0}}, "RPA against RPA+rSE": {"on_each_member's_sign": {"agree": 2, "disagree": 0}, "on_each_pair's_order": {"agree": 1, "disagree": 0}, "mean_difference": 0.075, "mean_absolute_difference_as_percent_of_the_mean_size": 25.0, "mean_absolute_difference_in_changes_between_members_as_percent_of_their_mean_size": 31.2}, "r²SCAN+rVV10 against RPA+rSE": {"on_each_member's_sign": {"agree": 2, "disagree": 0}, "on_each_pair's_order": {"agree": 1, "disagree": 0}, "mean_difference": 0.02, "mean_absolute_difference_as_percent_of_the_mean_size": 6.7, "mean_absolute_difference_in_changes_between_members_as_percent_of_their_mean_size": 0.0}, "rev-vdW-DF2 against RPA+rSE": {"on_each_member's_sign": {"agree": 2, "disagree": 0}, "on_each_pair's_order": {"agree": 1, "disagree": 0}, "mean_difference": 0.02, "mean_absolute_difference_as_percent_of_the_mean_size": 6.7, "mean_absolute_difference_in_changes_between_members_as_percent_of_their_mean_size": 0.0}, "RPBE-D3 against RPA+rSE": {"on_each_member's_sign": {"agree": 2, "disagree": 0}, "on_each_pair's_order": {"agree": 1, "disagree": 0}, "mean_difference": 0.03, "mean_absolute_difference_as_percent_of_the_mean_size": 10.0, "mean_absolute_difference_in_changes_between_members_as_percent_of_their_mean_size": 12.5}, "HSE06-D3 against RPA+rSE": {"on_each_member's_sign": {"agree": 2, "disagree": 0}, "on_each_pair's_order": {"agree": 1, "disagree": 0}, "mean_difference": -0.105, "mean_absolute_difference_as_percent_of_the_mean_size": 35.0, "mean_absolute_difference_in_changes_between_members_as_percent_of_their_mean_size": 18.8}, "ωB97M-V against RPA+rSE": {"on_each_member's_sign": {"agree": 2, "disagree": 0}, "on_each_pair's_order": {"agree": 1, "disagree": 0}, "mean_difference": -0.075, "mean_absolute_difference_as_percent_of_the_mean_size": 25.0, "mean_absolute_difference_in_changes_between_members_as_percent_of_their_mean_size": 18.7}}}]}